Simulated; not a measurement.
{"material": "Fm-3m Ir(111) on P6₃/mmc BN(0001)", "family": "metals on semiconductors and insulators", "design": {"substrate": "BN", "film": "Ir", "fit": 1}, "method": "One abrupt interface between two stoichiometric slabs in vacuum, at 0 K, with the film strained to the substrate. Indices are on the axes of each space group's standard setting. Each crystal was relaxed beforehand in r²SCAN+rVV10 in VASP. The learned potential PET-MAD ranked its faces and endings, and with D3 chose the arrangement, and but for magnetic metals and some other magnets set the film's thinning and inner displacements and each slab's far face, which DFT holds as they are. r²SCAN+rVV10 in our DFT code (PAW, 480 eV, dipole correction) relaxed up to 6 Å on each side of the interface, and the same atoms of each slab alone, for up to three pairs of endings. The values are those of the pair with the highest work of separation less the cost of its two cuts, which is the potential's less what the bare slabs gain in DFT. Band edges are those of the unstrained bulk crystals in HSE06, plus any spin–orbit shift from r²SCAN in VASP, lined up by the atoms' potentials in each slab's middle, and followed to the interface along any field there.", "check_against_measurements": {"summary": "The barriers were compared with published measurements on 249 pairs, whatever face was measured and with a pair's two barriers related by its measured gap, and were 0.45 eV off for electrons and 0.53 for holes (root mean square), with the largest misses on wide gaps. Their differences between two substrates under one metal beat predicting none, though for electrons only narrowly without the gaps of over 5 eV, but those between two metals on one substrate didn't: they were 0.44 eV off against 0.38, though 70% of those measured at 0.2 eV or more had the right sign. The works were compared with those of 62 pairs, mostly from liquid drops on ceramics or glass and then raised by 28% (the median by which the solid metals' calculated surface energies exceed their liquids' measured surface tensions), and were 0.76 J/m² too high on average, most of all on nitrides, SiC and diamond, and their differences were worse than predicting none (1.04 against 0.54 J/m²). The dipole is unchecked. Where two metals' barriers were calculated to differ by 0.65 eV or more, the measured difference was typically a third of that, so a ranking of metals is the calculation's, and may not hold in real contacts. The 25 electron barriers that were calculated at 0.6 eV or less, with 1.5 eV or more for holes, were 0.5 eV too low on average. About a fifth of the library was added after this comparison: most of its magnets, ordered alloys and semimetals, every crystal of over 24 atoms, and those with Pr, Nd or a noble gas. Eleven electron barriers with those metals, seven of them Cr's, were then 0.77 eV off, or 0.43 without Cr on BN, which was 2.2 eV too low. Three more were stopped unfinished.", "properties": {"electron barrier": {"bar": "missed, with an error in a change of substrate of 0.63 eV, against a bar of 0.40 and 1.31 for predicting no change", "least_change_taken_as_resolved": "0.65 eV"}, "hole barrier": {"bar": "missed, with an error in a change of substrate of 0.80 eV, against a bar of 0.40 and 1.71 for predicting no change", "least_change_taken_as_resolved": "0.8 eV"}}, "failed": {"a barrier's change between two metals on one substrate": "an error of 0.44 eV, against a bar of 0.40 and 0.38 for predicting no change", "work of separation": "an error in a change of 1.04 J/m², against a bar of 0.45 and 0.54 for predicting no change"}}, "known_limit": "Against measurements of liquid metals on crystals with a gap, this method's works of separation did worse than predicting no change. They are those of ideal, clean faces, and can be many times the measured ones, above all on diamond, SiC and nitrides.", "warnings": ["Nothing tests how far the two crystals would react in time, or whether this interface could be grown. Other faces, endings or oxygen contents can give very different values."], "substrate": {"formula": "BN", "space_group": "P6_3/mmc", "lattice_lengths_A": [2.502, 2.502, 6.471], "face": "(0001)", "cells_in_the_ending": 1, "outer_planes_before_relaxing": "BN, BN at 3.2 Å", "on_the_relaxed_bare_face": "each element's outermost atom lies at a depth of 0.0 Å for B and 0.0 Å for N", "hse06_gap_eV": 5.52, "r2scan_rvv10_gap_without_spin_orbit_coupling_eV": 4.72, "spin_orbit_coupling_included": false, "bare_ionisation_energy_eV": 6.58, "bare_electron_affinity_eV": 1.07}, "film": {"formula": "Ir", "space_group": "Fm-3m", "lattice_lengths_A": [3.833, 3.833, 3.833], "face": "(111)", "cells_in_the_ending": 1, "outer_planes_before_relaxing": "Ir, Ir at 2.2 Å", "note": "The lattice lengths are the unstrained crystal's, and the bare levels the strained film's.", "bare_work_function_eV": 5.52}, "fit": "7 cells of Ir(111) on 9 of BN(0001), with [3-1-2] along [11-20], in 48.8 Å² and 150 atoms; the film is strained by +4.7% and +4.7% in the plane and −2.1% along its normal", "values": {"electron_barrier_eV": 3.43, "hole_barrier_eV": 2.08, "work_of_separation_J_per_m2": 0.56, "shortest_distance_across_A": 3.3, "interface_dipole_eV": 1.02}, "standard_errors": {}, "definitions": {"electron_barrier_eV": "The substrate's conduction edge less the Fermi level.", "hole_barrier_eV": "The Fermi level less the substrate's valence edge.", "work_of_separation_J_per_m2": "The energy to part the interface into two relaxed slabs, with the film still strained.", "shortest_distance_across_A": "The shortest distance between an atom of the substrate and one of the film.", "interface_dipole_eV": "How far joining raises the film's levels against the substrate's, from where a common vacuum level puts them."}, "search": ["the learned potential PET-MAD, with D3's dispersion, relaxed 32 placings, and has a work of separation of 0.47 J/m² for this one", "BN ends, before relaxing and in one cell of its face, in BN, BN at 3.2 Å"], "other_endings": [], "bonding": "shortest distance across 3.30 Å (Ir–N, the film's atom first); contacts within 1.17 times their covalent radii and 0.7 Å of both atoms' shortest: none", "structure": {"cell_A": [[7.507, 0.0, 0.0], [-3.753, 6.501, 0.0], [0.0, 0.0, 44.8]], "symbols": "B N B N B N B N B N B N B N B N B N B N B N B N B N B N B N B N B N B N B N B N B N B N B N B N B N B N B N B N B N B N B N B N B N B N B N B N B N B N B N B N B N B N B N B N B N B N B N B N B N B N B N B N B N B N Ir Ir Ir Ir Ir Ir Ir Ir Ir Ir Ir Ir Ir Ir Ir Ir Ir Ir Ir Ir Ir Ir Ir Ir Ir Ir Ir Ir Ir Ir Ir Ir Ir Ir Ir Ir Ir Ir Ir Ir Ir Ir", "substrate_atoms": 108, "positions_from_the_learned_potential_A": [[0.02, 1.44, 7.06], [1.27, 0.72, 7.06], [1.24, 0.71, 10.38], [-0.01, 1.44, 10.38], [0.0, 1.44, 13.75], [1.25, 0.72, 13.75], [1.25, 0.72, 16.99], [0.0, 1.44, 16.99], [0.02, 1.46, 20.34], [1.27, 0.73, 20.34], [1.3, 0.75, 23.67], [0.04, 1.47, 23.64], [-1.23, 3.61, 7.06], [0.02, 2.89, 7.06], [-0.01, 2.88, 10.38], [-1.26, 3.6, 10.38], [-1.25, 3.61, 13.75], [0.0, 2.89, 13.75], [0.0, 2.89, 16.99], [-1.25, 3.61, 16.99], [-1.23, 3.62, 20.34], [0.02, 2.9, 20.34], [0.04, 2.91, 23.64], [-1.21, 3.63, 23.63], [-2.49, 5.78, 7.06], [-1.23, 5.06, 7.06], [-1.26, 5.05, 10.38], [-2.51, 5.77, 10.38], [-2.5, 5.78, 13.75], [-1.25, 5.06, 13.75], [-1.25, 5.06, 16.99], [-2.5, 5.78, 16.99], [-2.48, 5.79, 20.34], [-1.23, 5.07, 20.34], [-1.2, 5.08, 23.66], [-2.46, 5.8, 23.67], [2.52, 1.44, 7.06], [3.77, 0.72, 7.06], [3.74, 0.71, 10.38], [2.49, 1.44, 10.38], [2.5, 1.44, 13.75], [3.75, 0.72, 13.75], [3.75, 0.72, 16.99], [2.5, 1.44, 16.99], [2.53, 1.46, 20.34], [3.78, 0.73, 20.34], [3.8, 0.75, 23.65], [2.55, 1.47, 23.64], [1.27, 3.61, 7.06], [2.52, 2.89, 7.06], [2.49, 2.88, 10.38], [1.24, 3.6, 10.38], [1.25, 3.61, 13.75], [2.5, 2.89, 13.75], [2.5, 2.89, 16.99], [1.25, 3.61, 16.99], [1.27, 3.62, 20.34], [2.53, 2.9, 20.34], [2.55, 2.91, 23.64], [1.29, 3.63, 23.61], [0.02, 5.78, 7.06], [1.27, 5.06, 7.06], [1.24, 5.05, 10.38], [-0.01, 5.77, 10.38], [0.0, 5.78, 13.75], [1.25, 5.06, 13.75], [1.25, 5.06, 16.99], [0.0, 5.78, 16.99], [0.02, 5.79, 20.34], [1.28, 5.07, 20.34], [1.3, 5.08, 23.63], [0.04, 5.8, 23.63], [5.02, 1.44, 7.06], [6.27, 0.72, 7.06], [6.25, 0.71, 10.38], [4.99, 1.44, 10.38], [5.0, 1.44, 13.75], [6.26, 0.72, 13.75], [6.26, 0.72, 16.99], [5.0, 1.44, 16.99], [5.03, 1.46, 20.34], [6.28, 0.73, 20.34], [6.3, 0.74, 23.65], [5.05, 1.47, 23.62], [3.77, 3.61, 7.06], [5.02, 2.89, 7.06], [5.0, 2.88, 10.38], [3.74, 3.6, 10.38], [3.75, 3.61, 13.75], [5.0, 2.89, 13.75], [5.0, 2.89, 16.99], [3.75, 3.61, 16.99], [3.78, 3.62, 20.34], [5.03, 2.9, 20.34], [5.05, 2.91, 23.65], [3.8, 3.63, 23.63], [2.52, 5.78, 7.06], [3.77, 5.06, 7.06], [3.74, 5.05, 10.38], [2.49, 5.77, 10.38], [2.5, 5.78, 13.75], [3.75, 5.06, 13.75], [3.75, 5.06, 16.99], [2.5, 5.78, 16.99], [2.53, 5.79, 20.34], [3.78, 5.07, 20.34], [3.8, 5.08, 23.66], [2.55, 5.8, 23.64], [4.16, 4.62, 37.74], [-1.73, 4.32, 35.65], [-2.27, 5.86, 33.49], [4.16, 4.62, 31.28], [-1.74, 4.32, 29.14], [-2.28, 5.86, 27.03], [1.48, 3.7, 37.74], [3.09, 3.39, 35.65], [2.55, 4.93, 33.49], [1.48, 3.69, 31.28], [3.09, 3.39, 29.14], [2.56, 4.94, 27.04], [3.63, 1.84, 37.74], [5.24, 1.53, 35.65], [4.7, 3.08, 33.49], [3.63, 1.84, 31.28], [5.24, 1.53, 29.13], [4.69, 3.08, 27.04], [-1.2, 2.77, 37.74], [0.41, 2.46, 35.65], [-0.13, 4.01, 33.49], [-1.2, 2.76, 31.28], [0.42, 2.46, 29.14], [-0.13, 4.01, 27.04], [0.95, 0.91, 37.74], [2.56, 0.6, 35.65], [2.02, 2.15, 33.49], [0.95, 0.91, 31.28], [2.56, 0.59, 29.14], [2.02, 2.14, 27.04], [-0.66, 5.55, 37.74], [0.95, 5.24, 35.65], [4.16, 0.29, 33.49], [-0.66, 5.55, 31.28], [0.95, 5.24, 29.14], [4.17, 0.28, 27.04], [2.02, 6.48, 37.74], [3.63, 6.17, 35.65], [-0.66, 1.22, 33.49], [2.02, 6.48, 31.28], [3.63, 6.17, 29.14], [-0.65, 1.22, 27.04]], "relaxed_positions_A": [[0.02, 1.44, 7.06], [1.27, 0.72, 7.06], [1.24, 0.71, 10.38], [-0.01, 1.44, 10.38], [0.0, 1.44, 13.75], [1.25, 0.72, 13.75], [1.25, 0.72, 16.99], [0.0, 1.44, 16.99], [0.02, 1.46, 20.32], [1.27, 0.73, 20.32], [1.29, 0.75, 23.67], [0.04, 1.47, 23.65], [-1.23, 3.61, 7.06], [0.02, 2.89, 7.06], [-0.01, 2.88, 10.38], [-1.26, 3.6, 10.38], [-1.25, 3.61, 13.75], [0.0, 2.89, 13.75], [0.0, 2.89, 16.99], [-1.25, 3.61, 16.99], [-1.23, 3.62, 20.32], [0.02, 2.9, 20.32], [0.04, 2.91, 23.63], [-1.21, 3.63, 23.63], [-2.49, 5.78, 7.06], [-1.23, 5.06, 7.06], [-1.26, 5.05, 10.38], [-2.51, 5.77, 10.38], [-2.5, 5.78, 13.75], [-1.25, 5.06, 13.75], [-1.25, 5.06, 16.99], [-2.5, 5.78, 16.99], [-2.48, 5.79, 20.32], [-1.23, 5.07, 20.32], [-1.21, 5.08, 23.66], [-2.46, 5.8, 23.69], [2.52, 1.44, 7.06], [3.77, 0.72, 7.06], [3.74, 0.71, 10.38], [2.49, 1.44, 10.38], [2.5, 1.44, 13.75], [3.75, 0.72, 13.75], [3.75, 0.72, 16.99], [2.5, 1.44, 16.99], [2.53, 1.46, 20.32], [3.78, 0.73, 20.32], [3.8, 0.75, 23.64], [2.54, 1.47, 23.64], [1.27, 3.61, 7.06], [2.52, 2.89, 7.06], [2.49, 2.88, 10.38], [1.24, 3.6, 10.38], [1.25, 3.61, 13.75], [2.5, 2.89, 13.75], [2.5, 2.89, 16.99], [1.25, 3.61, 16.99], [1.27, 3.62, 20.32], [2.53, 2.9, 20.32], [2.54, 2.91, 23.63], [1.29, 3.63, 23.61], [0.02, 5.78, 7.06], [1.27, 5.06, 7.06], [1.24, 5.05, 10.38], [-0.01, 5.77, 10.38], [0.0, 5.78, 13.75], [1.25, 5.06, 13.75], [1.25, 5.06, 16.99], [0.0, 5.78, 16.99], [0.02, 5.79, 20.32], [1.27, 5.07, 20.32], [1.29, 5.08, 23.63], [0.04, 5.8, 23.63], [5.02, 1.44, 7.06], [6.27, 0.72, 7.06], [6.25, 0.71, 10.38], [4.99, 1.44, 10.38], [5.0, 1.44, 13.75], [6.26, 0.72, 13.75], [6.26, 0.72, 16.99], [5.0, 1.44, 16.99], [5.03, 1.46, 20.32], [6.28, 0.73, 20.32], [6.3, 0.74, 23.64], [5.05, 1.47, 23.62], [3.77, 3.61, 7.06], [5.02, 2.89, 7.06], [5.0, 2.88, 10.38], [3.74, 3.6, 10.38], [3.75, 3.61, 13.75], [5.0, 2.89, 13.75], [5.0, 2.89, 16.99], [3.75, 3.61, 16.99], [3.78, 3.62, 20.32], [5.03, 2.9, 20.32], [5.05, 2.91, 23.63], [3.8, 3.63, 23.63], [2.52, 5.78, 7.06], [3.77, 5.06, 7.06], [3.74, 5.05, 10.38], [2.49, 5.77, 10.38], [2.5, 5.78, 13.75], [3.75, 5.06, 13.75], [3.75, 5.06, 16.99], [2.5, 5.78, 16.99], [2.53, 5.79, 20.32], [3.78, 5.07, 20.32], [3.8, 5.08, 23.66], [2.55, 5.8, 23.64], [4.16, 4.62, 37.67], [-1.74, 4.31, 35.58], [-2.27, 5.86, 33.41], [4.16, 4.62, 31.23], [-1.74, 4.32, 29.09], [-2.28, 5.86, 26.98], [1.48, 3.69, 37.67], [3.09, 3.38, 35.58], [2.55, 4.93, 33.41], [1.48, 3.69, 31.23], [3.08, 3.39, 29.09], [2.55, 4.94, 26.99], [3.63, 1.84, 37.67], [5.23, 1.53, 35.58], [4.7, 3.07, 33.41], [3.63, 1.84, 31.23], [5.23, 1.53, 29.08], [4.69, 3.07, 26.99], [-1.2, 2.76, 37.67], [0.41, 2.46, 35.58], [-0.13, 4.0, 33.41], [-1.2, 2.76, 31.23], [0.41, 2.46, 29.09], [-0.13, 4.0, 26.99], [0.94, 0.91, 37.67], [2.55, 0.6, 35.58], [2.02, 2.15, 33.41], [0.95, 0.91, 31.23], [2.55, 0.59, 29.09], [2.03, 2.14, 26.99], [-0.66, 5.55, 37.67], [0.95, 5.24, 35.58], [4.16, 0.29, 33.41], [-0.66, 5.55, 31.23], [0.94, 5.24, 29.09], [4.17, 0.28, 26.99], [2.02, 6.48, 37.67], [3.63, 6.17, 35.58], [-0.66, 1.22, 33.41], [2.02, 6.48, 31.23], [3.63, 6.17, 29.09], [-0.66, 1.22, 26.99]], "largest_force_eV_per_A": 0.012}, "run_times": ["structure search with the learned potential PET-MAD and D3 (150 atoms): 841 s on 16 vCPUs (AMD EPYC).", "r²SCAN+rVV10 potentials and edges of a bulk crystal in our DFT code (4 atoms): 3 s on 16 vCPUs (AMD EPYC).", "HSE06 band edges of a bulk crystal in our DFT code (4 atoms): 4 s on 16 vCPUs (AMD EPYC).", "r²SCAN+rVV10 relaxation of a slab in our DFT code, 3 runs (42 to 150 atoms): 44 to 370 s each on 16 vCPUs (AMD EPYC).", "r²SCAN+rVV10 single point of a slab in our DFT code (150 atoms): 294 s on 60 vCPUs (Intel Xeon).", "r²SCAN+rVV10 single point of a slab in our DFT code, 2 runs (42 to 108 atoms): 63 to 65 s each on 16 vCPUs (AMD EPYC)."]}